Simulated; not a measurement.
{"material": "P2₁/m V₂O₅(001) on P4₂/nmc HfO₂(101)", "family": "junctions of semiconductors and insulators", "design": {"substrate": "HfO2 P4_2/nmc", "film": "V2O5", "fit": 1}, "method": "One abrupt interface between two stoichiometric slabs in vacuum, at 0 K, with the film strained to the substrate. Indices are on the axes of each space group's standard setting. Each crystal was relaxed beforehand in r²SCAN+rVV10 in VASP. The learned potential PET-MAD ranked its faces and endings, and with D3 chose the arrangement, and but for magnetic metals and some other magnets set the film's thinning and inner displacements and each slab's far face, which DFT holds as they are. r²SCAN+rVV10 in our DFT code (PAW, 480 eV, dipole correction) relaxed up to 6 Å on each side of the interface, and the same atoms of each slab alone, for up to three pairs of endings. The values are those of the pair with the highest work of separation less the cost of its two cuts, which is the potential's less what the bare slabs gain in DFT. Band edges are those of the unstrained bulk crystals in HSE06, plus any spin–orbit shift from r²SCAN in VASP, lined up by the atoms' potentials in each slab's middle, and followed to the interface along any field there.", "check_against_measurements": {"summary": "The valence offsets were compared with published measurements on 103 pairs, whatever face was measured, and the conduction offsets on 40, many of them derived from measured gaps. They were 0.91 and 0.93 eV off (root mean square). Half of the valence offsets were within 0.38 eV, but 19 missed by over 1 eV, and the worst by 3.9 eV. Sorted afterwards, those with a face that is said to be made neutral by a partly filled plane, or with a warning of a field, did no better than predicting no change, and those with a gap of over 6 eV were about 1.2 eV off. The work and the dipole are unchecked. About a fifth of the library was added after this comparison: most of its magnets, ordered alloys and semimetals, every crystal of over 24 atoms, and those with Pr, Nd or a noble gas.", "properties": {"valence offset": {"bar": "missed, with a mean error in a change of 0.92 eV, against a bar of 0.35 and 1.76 for predicting no change", "least_change_taken_as_resolved": "0.95 eV"}, "conduction offset": {"bar": "missed, with a mean error in a change of 0.70 eV, against a bar of 0.35 and 1.42 for predicting no change", "least_change_taken_as_resolved": "0.95 eV"}}}, "warnings": ["Nothing tests how far the two crystals would react in time, or whether this interface could be grown. Other faces, endings or oxygen contents can give very different values."], "caution": "Some of these results are doubtful; see the notes after them.", "substrate": {"formula": "HfO2", "space_group": "P4_2/nmc", "lattice_lengths_A": [3.564, 3.564, 5.152], "face": "(101)", "cells_in_the_ending": 1, "outer_planes_before_relaxing": "O₂, Hf₂ at 0.9 Å, O₂ at 1.6 Å, O₂ at 3.1 Å", "on_the_relaxed_bare_face": "each element's outermost atom lies at a depth of 0.0 Å for O and 0.8 Å for Hf", "hse06_gap_eV": 6.3, "r2scan_rvv10_gap_without_spin_orbit_coupling_eV": 5.16, "spin_orbit_coupling_included": true, "bare_ionisation_energy_eV": 8.32, "bare_electron_affinity_eV": 2.02}, "film": {"formula": "V2O5", "space_group": "P2_1/m", "lattice_lengths_A": [6.248, 3.549, 6.996], "face": "(001)", "cells_in_the_ending": 1, "outer_planes_before_relaxing": "O, VO at 1.5 Å, O₂ at 2.2 Å, V at 2.8 Å", "on_the_relaxed_bare_face": "each element's outermost atom lies at a depth of 0.0 Å for O and 1.5 Å for V", "note": "The lattice lengths are the unstrained crystal's, and the bare levels the strained film's.", "hse06_gap_eV": 2.83, "r2scan_rvv10_gap_without_spin_orbit_coupling_eV": 1.75, "spin_orbit_coupling_included": false, "bare_ionisation_energy_eV": 9.78, "bare_electron_affinity_eV": 6.95}, "fit": "1 cell of V₂O₅(001) on 1 of HfO₂(101), with [010] along [010], in 22.3 Å² and 84 atoms; the film is strained by +0.4% and +0.3% in the plane and +0.6% along its normal", "values": {"valence_offset_eV": -1.48, "conduction_offset_eV": -4.95, "work_of_separation_J_per_m2": 0.56, "shortest_distance_across_A": 2.26, "interface_dipole_eV": -0.02, "alignment": "staggered (type II), with the lower conduction edge in V₂O₅ and the higher valence edge in HfO₂"}, "standard_errors": {}, "definitions": {"valence_offset_eV": "The film's valence edge less the substrate's.", "conduction_offset_eV": "The film's conduction edge less the substrate's.", "work_of_separation_J_per_m2": "The energy to part the interface into two relaxed slabs, with the film still strained.", "shortest_distance_across_A": "The shortest distance between an atom of the substrate and one of the film.", "interface_dipole_eV": "How far joining raises the film's levels against the substrate's, from where a common vacuum level puts them."}, "search": ["the learned potential PET-MAD, with D3's dispersion, relaxed 32 placings, and has a work of separation of 0.88 J/m² for this one", "HfO₂ ends, before relaxing and in one cell of its face, in O₂, Hf₂ at 0.9 Å, O₂ at 1.6 Å, O₂ at 3.1 Å", "V₂O₅ ends, before relaxing and in one cell of its face, in O, VO at 1.5 Å, O₂ at 2.2 Å, V at 2.8 Å"], "other_endings": [], "bonding": "shortest distance across 2.26 Å (O–Hf, the film's atom first); contacts within 1.17 times their covalent radii and 0.7 Å of both atoms' shortest: O–Hf 4.5 per nm² at 2.26 Å", "structure": {"cell_A": [[3.564, 0.0, 0.0], [0.0, 6.265, 0.0], [0.0, 0.0, 56.0]], "symbols": "O O Hf Hf O O O O Hf Hf O O O O Hf Hf O O O O Hf Hf O O O O Hf Hf O O O O Hf Hf O O O O Hf Hf O O O O V O O V O O V O O V O O O O V O O V O O V O O V O O O O V O O V O O V O O V O O", "substrate_atoms": 42, "positions_from_the_learned_potential_A": [[1.77, 5.68, 7.11], [0.0, 2.24, 7.31], [0.01, 4.52, 8.04], [1.78, 1.3, 7.94], [1.79, 3.64, 8.62], [3.56, 0.11, 8.87], [1.78, 1.51, 10.01], [0.0, 4.26, 10.27], [0.0, 0.28, 10.91], [1.78, 3.38, 10.87], [1.78, 5.68, 11.5], [0.0, 2.15, 11.76], [1.78, 3.57, 12.95], [0.0, 0.02, 13.24], [0.0, 2.3, 13.83], [1.78, 5.43, 13.83], [1.78, 1.45, 14.42], [0.0, 4.17, 14.7], [1.78, 5.59, 15.88], [0.0, 2.05, 16.17], [0.0, 4.33, 16.76], [1.78, 1.2, 16.76], [1.78, 3.47, 17.35], [0.0, 6.2, 17.63], [1.78, 1.36, 18.81], [0.0, 4.08, 19.1], [0.0, 0.09, 19.69], [1.78, 3.22, 19.69], [1.78, 5.5, 20.28], [0.0, 1.96, 20.56], [1.78, 3.4, 21.73], [3.56, 6.06, 22.0], [3.56, 2.1, 22.66], [1.78, 5.26, 22.63], [1.78, 1.24, 23.14], [3.56, 3.96, 23.52], [1.78, 5.42, 24.66], [3.56, 1.75, 24.96], [3.56, 4.16, 25.56], [1.76, 0.93, 25.69], [1.78, 3.26, 26.15], [0.01, 5.95, 26.46], [0.01, 5.1, 48.89], [3.56, 2.86, 47.51], [0.01, 4.7, 47.39], [1.78, 4.74, 46.78], [3.55, 0.35, 46.65], [3.55, 1.87, 46.09], [1.77, 2.18, 45.65], [3.56, 4.06, 45.16], [1.77, 4.38, 44.73], [1.77, 5.9, 44.16], [3.56, 1.5, 44.02], [1.78, 1.55, 43.41], [1.78, 3.37, 43.32], [3.56, 5.08, 41.89], [1.78, 1.23, 41.88], [3.56, 2.94, 40.46], [3.56, 4.76, 40.35], [1.78, 4.82, 39.74], [3.56, 0.45, 39.68], [3.56, 1.92, 39.04], [1.78, 2.21, 38.59], [3.56, 4.14, 38.14], [1.78, 4.42, 37.69], [1.78, 5.9, 37.05], [3.56, 1.52, 37.0], [1.78, 1.59, 36.38], [1.78, 3.41, 36.28], [3.56, 5.12, 34.85], [1.78, 1.27, 34.84], [0.0, 2.95, 33.42], [3.56, 4.79, 33.33], [1.78, 4.81, 32.71], [3.56, 0.41, 32.59], [3.56, 1.94, 32.03], [1.78, 2.24, 31.55], [3.56, 4.16, 31.07], [1.78, 4.5, 30.7], [1.78, 6.0, 30.12], [3.56, 1.61, 29.97], [1.78, 1.72, 29.41], [1.78, 3.47, 29.23], [1.78, 1.25, 27.87]], "relaxed_positions_A": [[1.77, 5.68, 7.11], [0.0, 2.24, 7.31], [0.01, 4.52, 8.04], [1.78, 1.3, 7.94], [1.79, 3.64, 8.62], [3.56, 0.11, 8.87], [1.78, 1.51, 10.01], [0.0, 4.26, 10.27], [0.0, 0.28, 10.91], [1.78, 3.38, 10.87], [1.78, 5.68, 11.5], [0.0, 2.15, 11.76], [1.78, 3.57, 12.95], [0.0, 0.02, 13.24], [0.0, 2.3, 13.83], [1.78, 5.43, 13.83], [1.78, 1.45, 14.42], [0.0, 4.17, 14.7], [1.78, 5.59, 15.88], [0.0, 2.05, 16.17], [0.0, 4.33, 16.76], [1.78, 1.2, 16.76], [1.78, 3.47, 17.35], [0.0, 6.2, 17.63], [1.78, 1.36, 18.81], [0.0, 4.08, 19.1], [0.0, 0.09, 19.69], [1.78, 3.22, 19.69], [1.78, 5.5, 20.28], [0.0, 1.96, 20.56], [1.78, 3.38, 21.75], [3.56, 6.1, 22.03], [3.56, 2.1, 22.64], [1.78, 5.24, 22.61], [1.78, 1.26, 23.24], [3.57, 3.98, 23.5], [1.78, 5.41, 24.66], [3.56, 1.82, 24.97], [3.56, 4.16, 25.54], [1.78, 0.96, 25.6], [1.78, 3.28, 26.17], [0.0, 5.99, 26.44], [0.01, 5.15, 48.87], [3.56, 2.91, 47.49], [0.01, 4.75, 47.36], [1.78, 4.79, 46.75], [3.55, 0.4, 46.63], [3.55, 1.92, 46.07], [1.77, 2.23, 45.63], [3.56, 4.12, 45.13], [1.77, 4.43, 44.7], [1.77, 5.95, 44.13], [3.56, 1.55, 43.99], [1.78, 1.6, 43.39], [1.78, 3.42, 43.29], [3.56, 5.13, 41.87], [1.78, 1.28, 41.86], [3.56, 2.99, 40.43], [3.56, 4.81, 40.33], [1.78, 4.87, 39.71], [3.56, 0.5, 39.66], [3.56, 1.97, 39.01], [1.78, 2.26, 38.56], [3.56, 4.19, 38.12], [1.78, 4.47, 37.67], [1.78, 5.95, 37.03], [3.56, 1.58, 36.97], [1.78, 1.64, 36.36], [1.78, 3.46, 36.25], [3.56, 5.17, 34.83], [1.78, 1.32, 34.82], [-0.0, 2.97, 33.42], [3.56, 4.83, 33.3], [1.78, 4.83, 32.71], [3.56, 0.44, 32.57], [3.56, 1.98, 32.02], [1.78, 2.28, 31.53], [3.56, 4.14, 31.09], [1.78, 4.46, 30.64], [1.78, 5.99, 30.08], [3.56, 1.61, 29.96], [1.78, 1.65, 29.39], [1.78, 3.47, 29.22], [1.78, 1.25, 27.84]], "largest_force_eV_per_A": 0.037}, "notes_on_the_results": {"warnings": ["The slab of HfO₂ carries a field, by which its levels are put 0.15 eV higher at the interface than in its middle. The values are less sure for that.", "The joined cell has next to no gap in r²SCAN, so the offsets depend on how the states there are filled."]}, "run_times": ["structure search with the learned potential PET-MAD and D3 (84 atoms): 217 s on 16 vCPUs (AMD EPYC).", "r²SCAN+rVV10 potentials and edges of a bulk crystal in our DFT code, 2 runs (6 to 14 atoms): 4 to 6 s each on 16 vCPUs (AMD EPYC).", "HSE06 band edges of a bulk crystal in our DFT code, 2 runs (6 to 14 atoms): 7 to 11 s each on 16 vCPUs (AMD EPYC).", "r²SCAN+rVV10 relaxation of a slab in our DFT code, 3 runs (42 to 84 atoms): 41 to 249 s each on 16 vCPUs (AMD EPYC).", "r²SCAN+rVV10 single point of a slab in our DFT code, 3 runs (42 to 84 atoms): 16 to 100 s each on 16 vCPUs (AMD EPYC)."]}